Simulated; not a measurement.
{"material": "P3₂21 SiO₂(10-10) on Pnnm FeP₂(010)", "family": "junctions of semiconductors and insulators", "design": {"substrate": "FeP2", "film": "SiO2", "fit": 1}, "method": "One abrupt interface between two stoichiometric slabs in vacuum, at 0 K, with the film strained to the substrate. Indices are on the axes of each space group's standard setting. Each crystal was relaxed beforehand in r²SCAN+rVV10 in VASP. The learned potential PET-MAD ranked its faces and endings, and with D3 chose the arrangement, and but for magnetic metals and some other magnets set the film's thinning and inner displacements and each slab's far face, which DFT holds as they are. r²SCAN+rVV10 in our DFT code (PAW, 480 eV, dipole correction) relaxed up to 6 Å on each side of the interface, and the same atoms of each slab alone, for up to three pairs of endings. The values are those of the pair whose joined cell has the lowest energy in that DFT, once their unlike far faces are allowed for. The joined cells have the same atoms, and what one far face costs more than another is taken from single points of the same method, on slabs as wide as one repeat of the ending, which have those far faces, as the potential relaxed them, under the same top. Band edges are those of the unstrained bulk crystals in HSE06, plus any spin–orbit shift, lined up by the atoms' potentials in each slab's middle, and followed to the interface along any field there.", "check_against_measurements": {"summary": "The valence offsets were compared with published measurements on 103 pairs, whatever face was measured, and the conduction offsets on 40, many of them derived from measured gaps. They were 0.91 and 0.93 eV off (root mean square). Half of the valence offsets were within 0.38 eV, but 19 missed by over 1 eV, and the worst by 3.9 eV. Sorted afterwards, those with a face that is said to be made neutral by a partly filled plane, or with a warning of a field, did no better than predicting no change, and those with a gap of over 6 eV were about 1.2 eV off. The work and the dipole are unchecked. About a fifth of the library was added after this comparison: most of its magnets, ordered alloys and semimetals, every crystal of over 24 atoms, and those with Pr, Nd or a noble gas.", "properties": {"valence offset": {"bar": "missed, with a mean error in a change of 0.92 eV, against a bar of 0.35 and 1.76 for predicting no change", "least_change_taken_as_resolved": "0.95 eV"}, "conduction offset": {"bar": "missed, with a mean error in a change of 0.70 eV, against a bar of 0.35 and 1.42 for predicting no change", "least_change_taken_as_resolved": "0.95 eV"}}}, "warnings": ["Nothing tests how far the two crystals would react in time, or whether this interface could be grown. Other faces, endings or oxygen contents can give very different values."], "caution": "Some of these results are doubtful; see the notes after them.", "substrate": {"formula": "FeP2", "space_group": "Pnnm", "lattice_lengths_A": [4.918, 5.621, 2.711], "face": "(010)", "cells_in_the_ending": 1, "outer_planes_before_relaxing": "P, Fe at 0.7 Å, P at 1.5 Å, P at 2.8 Å", "on_the_relaxed_bare_face": "each element's outermost atom lies at a depth of 0.0 Å for P and 0.9 Å for Fe", "hse06_gap_eV": 1.53, "r2scan_rvv10_gap_without_spin_orbit_coupling_eV": 0.68, "spin_orbit_coupling_included": false, "bare_ionisation_energy_eV": 6.48, "bare_electron_affinity_eV": 4.95}, "film": {"formula": "SiO2", "space_group": "P3_221", "lattice_lengths_A": [4.874, 4.874, 5.383], "face": "(10-10)", "cells_in_the_ending": 1, "outer_planes_before_relaxing": "O, Si at 0.6 Å, O at 1.1 Å, O at 1.7 Å", "on_the_relaxed_bare_face": "each element's outermost atom lies at a depth of 0.0 Å for O and 0.9 Å for Si", "note": "The lattice lengths are the unstrained crystal's, and the bare levels the strained film's.", "hse06_gap_eV": 7.86, "r2scan_rvv10_gap_without_spin_orbit_coupling_eV": 6.59, "spin_orbit_coupling_included": false, "bare_ionisation_energy_eV": 11.13, "bare_electron_affinity_eV": 3.27}, "fit": "1 cell of SiO₂(10-10) on 2 of FeP₂(010), with [1-210] along [100], in 26.7 Å² and 93 atoms; the film is strained by +0.9% and +0.7% in the plane and −0.3% along its normal", "values": {"valence_offset_eV": -2.7, "conduction_offset_eV": 3.63, "work_of_separation_J_per_m2": null, "shortest_distance_across_A": 2.01, "interface_dipole_eV": 1.95, "alignment": "straddling (type I), with the lower conduction edge in FeP₂ and the higher valence edge in FeP₂"}, "standard_errors": {}, "definitions": {"valence_offset_eV": "The film's valence edge less the substrate's.", "conduction_offset_eV": "The film's conduction edge less the substrate's.", "work_of_separation_J_per_m2": "The energy to part the interface into two relaxed slabs, with the film still strained.", "shortest_distance_across_A": "The shortest distance between an atom of the substrate and one of the film.", "interface_dipole_eV": "How far joining raises the film's levels against the substrate's, from where a common vacuum level puts them."}, "search": ["FeP₂ ends, before relaxing and in one cell of its face, in P, Fe at 0.7 Å, P at 1.5 Å, P at 2.8 Å", "SiO₂ ends, before relaxing and in one cell of its face, in O, Si at 0.6 Å, O at 1.1 Å, O at 1.7 Å", "SiO₂ is chiral, and the search may have laid it in either hand"], "other_endings": null, "bonding": "shortest distance across 2.01 Å (O–Fe, the film's atom first); contacts within 1.17 times their covalent radii and 0.7 Å of both atoms' shortest: O–Fe 3.8 per nm² at 2.01 Å, Si–P 3.8 per nm² at 2.29 Å", "structure": {"cell_A": [[0.0, 4.918, 0.0], [-5.422, 0.0, 0.0], [0.0, 0.0, 56.0]], "symbols": "P Fe P P Fe P P Fe P P Fe P P Fe P P Fe P P Fe P P Fe P P Fe P P Fe P P Fe P P Fe P P Fe P P Fe P P Fe P P Fe P O O Si Si O O O Si O O O Si Si O O O Si O O O Si Si O O O Si O O O Si Si O O O Si O O O Si Si O O O Si O", "substrate_atoms": 48, "positions_from_the_learned_potential_A": [[-2.71, 4.11, 6.76], [-1.36, 2.54, 7.59], [-2.71, 0.9, 8.2], [-1.36, 3.31, 9.58], [-2.71, 0.01, 10.29], [-1.35, 1.61, 11.02], [-2.71, 4.08, 12.35], [-1.36, 2.46, 13.08], [-2.71, 0.84, 13.82], [-1.36, 3.3, 15.16], [-2.71, 0.0, 15.89], [-1.36, 1.62, 16.63], [-2.71, 4.08, 17.97], [-1.36, 2.46, 18.7], [-2.71, 0.84, 19.44], [-1.36, 3.3, 20.78], [-2.71, 0.0, 21.51], [-1.36, 1.62, 22.25], [-2.71, 4.09, 23.58], [-1.36, 2.46, 24.3], [-2.72, 0.84, 25.05], [-1.35, 3.35, 26.32], [-2.71, 0.02, 27.1], [-1.34, 1.69, 27.76], [-5.42, 4.11, 6.76], [-4.07, 2.54, 7.59], [-5.42, 0.9, 8.2], [-4.07, 3.31, 9.58], [-5.42, 0.01, 10.29], [-4.07, 1.61, 11.02], [0.0, 4.08, 12.35], [-4.07, 2.46, 13.08], [0.0, 0.84, 13.82], [-4.07, 3.3, 15.16], [0.0, 0.0, 15.89], [-4.07, 1.62, 16.63], [0.0, 4.08, 17.97], [-4.07, 2.46, 18.7], [0.0, 0.84, 19.44], [-4.07, 3.3, 20.78], [0.0, 0.0, 21.51], [-4.07, 1.62, 22.25], [-5.42, 4.07, 23.57], [-4.07, 2.46, 24.3], [-5.42, 0.85, 25.03], [-4.07, 3.32, 26.38], [-5.41, 0.07, 27.02], [-4.09, 1.66, 27.85], [-1.14, 4.53, 49.24], [-4.36, 2.78, 48.96], [-3.55, 1.67, 48.21], [-5.36, 4.06, 48.43], [-4.12, 0.23, 48.11], [-2.3, 1.94, 47.3], [-0.26, 3.56, 46.87], [-1.53, 2.87, 46.19], [-2.67, 3.85, 45.62], [-0.95, 1.92, 45.02], [-4.0, 0.89, 44.49], [-3.35, 4.35, 44.24], [-5.15, 1.89, 43.95], [-4.52, 3.35, 43.72], [-2.16, 4.4, 43.15], [-0.35, 1.35, 42.56], [-1.54, 0.42, 41.99], [-2.73, 1.35, 41.42], [-0.92, 4.4, 40.83], [-3.99, 3.35, 40.26], [-3.35, 1.89, 40.03], [-5.15, 4.35, 39.74], [-4.52, 0.89, 39.51], [-2.16, 1.94, 38.94], [-0.35, 3.81, 38.35], [-1.54, 2.88, 37.78], [-2.73, 3.81, 37.21], [-0.92, 1.94, 36.62], [-3.99, 0.89, 36.06], [-3.35, 4.35, 35.83], [-5.15, 1.89, 35.53], [-4.52, 3.35, 35.31], [-2.16, 4.4, 34.74], [-0.36, 1.36, 34.14], [-1.59, 0.47, 33.59], [-2.81, 1.42, 33.13], [-1.05, 4.53, 32.33], [-4.12, 3.41, 32.01], [-3.43, 1.98, 31.75], [-5.19, 4.43, 31.35], [-4.51, 0.95, 31.14], [-2.19, 2.18, 30.72], [-0.3, 3.85, 29.92], [-1.69, 3.12, 29.5], [-2.74, 4.15, 28.91]], "relaxed_positions_A": [[-2.71, 4.11, 6.76], [-1.36, 2.54, 7.59], [-2.71, 0.9, 8.2], [-1.36, 3.31, 9.58], [-2.71, 0.01, 10.29], [-1.35, 1.61, 11.02], [-2.71, 4.08, 12.35], [-1.36, 2.46, 13.08], [-2.71, 0.84, 13.82], [-1.36, 3.3, 15.16], [-2.71, 0.0, 15.89], [-1.36, 1.62, 16.63], [-2.71, 4.08, 17.97], [-1.36, 2.46, 18.7], [-2.71, 0.84, 19.44], [-1.36, 3.3, 20.78], [-2.71, 0.0, 21.51], [-1.36, 1.62, 22.25], [-2.71, 4.08, 23.59], [-1.36, 2.46, 24.31], [-2.72, 0.84, 25.07], [-1.36, 3.33, 26.35], [-2.72, 0.02, 27.11], [-1.36, 1.67, 27.79], [-5.42, 4.11, 6.76], [-4.07, 2.54, 7.59], [-5.42, 0.9, 8.2], [-4.07, 3.31, 9.58], [-5.42, 0.01, 10.29], [-4.07, 1.61, 11.02], [0.0, 4.08, 12.35], [-4.07, 2.46, 13.08], [0.0, 0.84, 13.82], [-4.07, 3.3, 15.16], [0.0, 0.0, 15.89], [-4.07, 1.62, 16.63], [0.0, 4.08, 17.97], [-4.07, 2.46, 18.7], [0.0, 0.84, 19.44], [-4.07, 3.3, 20.78], [0.0, 0.0, 21.51], [-4.07, 1.62, 22.25], [-5.42, 4.07, 23.59], [-4.06, 2.46, 24.32], [-5.42, 0.85, 25.05], [-4.07, 3.28, 26.42], [-5.41, 0.06, 27.05], [-4.1, 1.63, 27.95], [-1.15, 4.5, 49.27], [-4.37, 2.75, 48.99], [-3.56, 1.64, 48.24], [-5.36, 4.04, 48.46], [-4.13, 0.21, 48.14], [-2.31, 1.91, 47.33], [-0.26, 3.54, 46.9], [-1.54, 2.84, 46.23], [-2.67, 3.83, 45.65], [-0.96, 1.89, 45.05], [-4.0, 0.86, 44.52], [-3.35, 4.32, 44.27], [-5.16, 1.86, 43.98], [-4.52, 3.33, 43.75], [-2.16, 4.38, 43.18], [-0.35, 1.33, 42.59], [-1.55, 0.39, 42.02], [-2.74, 1.33, 41.45], [-0.93, 4.38, 40.86], [-3.99, 3.33, 40.3], [-3.36, 1.86, 40.07], [-5.16, 4.32, 39.77], [-4.52, 0.87, 39.54], [-2.16, 1.92, 38.98], [-0.35, 3.78, 38.39], [-1.55, 2.85, 37.82], [-2.74, 3.78, 37.25], [-0.93, 1.92, 36.66], [-3.99, 0.87, 36.09], [-3.36, 4.32, 35.86], [-5.16, 1.86, 35.57], [-4.52, 3.33, 35.34], [-2.16, 4.38, 34.77], [-0.36, 1.33, 34.18], [-1.6, 0.45, 33.63], [-2.82, 1.42, 33.18], [-1.07, 4.52, 32.36], [-4.14, 3.39, 32.05], [-3.44, 1.97, 31.79], [-5.2, 4.4, 31.38], [-4.52, 0.93, 31.19], [-2.2, 2.16, 30.77], [-0.31, 3.84, 29.95], [-1.71, 3.1, 29.55], [-2.75, 4.13, 28.95]], "largest_force_eV_per_A": 0.079}, "notes_on_the_results": {"warnings": ["The comparison with measurements ranked the pairs of endings by their works of separation less the learned potential's costs of cutting their faces, and wasn't repeated with this ranking.", "The comparison with measurements had no search of the whole zone, and took every spin–orbit shift from r²SCAN, so it doesn't test how the edges of FeP₂ are found here."], "why_null": "Values of work_of_separation_J_per_m2 and other_endings that aren't known to be sound are left out."}, "run_times": ["structure search with the learned potential PET-MAD and D3 (93 atoms): 306 s on 16 vCPUs (AMD EPYC).", "r²SCAN+rVV10 potentials and edges of a bulk crystal in our DFT code, 2 runs (6 to 9 atoms): 7 to 8 s each on 16 vCPUs (AMD EPYC).", "HSE06 band edges of a bulk crystal in our DFT code, 2 runs (6 to 9 atoms): 6 to 16 s each on 16 vCPUs (AMD EPYC).", "r²SCAN+rVV10 relaxation of a slab in our DFT code, 5 runs (45 to 93 atoms): 78 to 372 s each on 16 vCPUs (Intel Xeon).", "r²SCAN+rVV10 single point of a slab in our DFT code, 5 runs (45 to 93 atoms): 19 to 143 s each on 16 vCPUs (AMD EPYC, Intel Xeon).", "r²SCAN+rVV10 single points of two or three slabs that differ in their far faces, for the ranking, in our DFT code (45 to 54 atoms): 99 s on 16 vCPUs (Intel Xeon).", "HSE06 band edges of FeP₂, at listed points and over the zone, in our DFT code (6 atoms): 11 s on 16 vCPUs (AMD EPYC).", "HSE06 band edges of SiO₂, at listed points and over the zone, in our DFT code (9 atoms): 8 s on 16 vCPUs (AMD EPYC)."]}